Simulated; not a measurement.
{"formula": "LaScSn", "space_group": "I4/mmm", "property": "plasma frequency and Fermi velocity", "method": {"name": "r²SCAN", "program": "The DFT code and BoltzTraP2 26.3.1", "known_error": "In our tests on 28 metals, its plasma frequencies missed the measured ones by 13% in the median and were mostly too high, most of all in the magnets Fe and FeSn, at 1.7 and 2.6 times the measured."}, "notes": ["BoltzTraP2 interpolated the bands from 108 irreducible k-points. The sums over the Fermi surface are at 300 K, without spin–orbit coupling. The plasma frequency is Drude's, unscreened. All electrons are taken to have one mean free path λ, which isn't calculated. Correlations that make electrons heavier are left out.", "These are the figures of the magnetic order that is given, and can change much with that order.", "The remaining notes are on the crystal's structure and ground state.", "r²SCAN can give a metal moments that are too large, or that the real one lacks, and can choose the wrong order."], "structure": {"cell": {"a": 4.575, "c": 17.012}, "sites": [["La", "4e", 0, 0, 0.1756], ["Sc", "4c", 0, 0.5, 0], ["Sn", "4e", 0, 0, 0.379]], "relaxed_in": "r²SCAN", "starting_structure": "a guess, made by putting other elements into another crystal's structure, and relaxing or resizing it with learned potentials"}, "values": {"plasma_frequency_eV": 1.82, "rms_fermi_velocity_1e5_m_per_s": 2.6, "resistivity_times_mean_free_path_1e-16_ohm_m2": 41.5, "lowest_plasma_frequency_eV": 1.3, "highest_plasma_frequency_eV": 2.03, "resistivity_times_mean_free_path_along_best_axis_1e-16_ohm_m2": 33.5, "resistivity_times_mean_free_path_along_worst_axis_1e-16_ohm_m2": 79.6, "spin_polarisation_of_current_percent": 71}, "ground_state": {"method": "r²SCAN", "program": "dft", "energy_above_hull_meV_per_atom": 0, "magnetic_order": "ferromagnetic"}, "notes_on_the_results": {"notes": ["The plasma frequency is 2.03 eV in the ab plane and 1.30 along c, with a root mean square of 1.82.", "The resistivity times λ is 33.5 × 10⁻¹⁶ Ω m² in the ab plane and 79.6 along c, with a harmonic mean of 41.5.", "The mean plasma frequency is 1.69 eV for the majority spin and 0.69 eV for the minority spin, which add in squares. In these sums the two spins have 0.46 and 0.09 states per eV and atom, with root-mean-square velocities of 2.64 and 2.42 × 10⁵ m/s. With one relaxation time, the current's spin polarisation is 71%, in favour of the majority spin."]}, "run_times": {"this_property": ["r²SCAN single point with band energies, 3 runs (6 atoms, 512 k-points, spin-polarised): from 10 s (bands at 48 k-points) to 26 s (bands at 320 k-points) on 16 vCPUs (AMD EPYC), summing to 49 s.", "BoltzTraP2, band interpolation and Boltzmann transport, 2 runs (6 atoms, 11 bands): 4 s (48 irreducible k-points) and 4 s (108 irreducible k-points) on 4 vCPUs (AMD EPYC).", "Together these used 14 vCPU-minutes."]}}